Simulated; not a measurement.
{"material": "P6₃/mmc Nb₄AlC₃(0001) on C2/c Y₂MoO₆(010)", "family": "metals on semiconductors and insulators", "design": {"substrate": "Y2MoO6", "film": "Nb4AlC3", "fit": 1}, "method": "One abrupt interface between two stoichiometric slabs in vacuum, at 0 K, with the film strained to the substrate. Indices are on the axes of each space group's standard setting. Each crystal was relaxed beforehand in r²SCAN+rVV10 in VASP. The learned potential PET-MAD ranked its faces and endings, and with D3 chose the arrangement, and but for magnetic metals and some other magnets set the film's thinning and inner displacements and each slab's far face, which DFT holds as they are. r²SCAN+rVV10 in our DFT code (PAW, 480 eV, dipole correction) relaxed up to 6 Å on each side of the interface, and the same atoms of each slab alone, for up to three pairs of endings. The values are those of the pair with the highest work of separation less the cost of its two cuts, which is the potential's less what the bare slabs gain in DFT. Band edges are those of the unstrained bulk crystals in HSE06, plus any spin–orbit shift from r²SCAN in VASP, lined up by the atoms' potentials in each slab's middle, and followed to the interface along any field there.", "check_against_measurements": {"summary": "The barriers were compared with published measurements on 249 pairs, whatever face was measured and with a pair's two barriers related by its measured gap, and were 0.45 eV off for electrons and 0.53 for holes (root mean square), with the largest misses on wide gaps. Their differences between two substrates under one metal beat predicting none, though for electrons only narrowly without the gaps of over 5 eV, but those between two metals on one substrate didn't: they were 0.44 eV off against 0.38, though 70% of those measured at 0.2 eV or more had the right sign. The works were compared with those of 62 pairs, mostly from liquid drops on ceramics or glass and then raised by 28% (the median by which the solid metals' calculated surface energies exceed their liquids' measured surface tensions), and were 0.76 J/m² too high on average, most of all on nitrides, SiC and diamond, and their differences were worse than predicting none (1.04 against 0.54 J/m²). The dipole is unchecked. Where two metals' barriers were calculated to differ by 0.65 eV or more, the measured difference was typically a third of that, so a ranking of metals is the calculation's, and may not hold in real contacts. The 25 electron barriers that were calculated at 0.6 eV or less, with 1.5 eV or more for holes, were 0.5 eV too low on average. About a fifth of the library was added after this comparison: most of its magnets, ordered alloys and semimetals, every crystal of over 24 atoms, and those with Pr, Nd or a noble gas. Eleven electron barriers with those metals, seven of them Cr's, were then 0.77 eV off, or 0.43 without Cr on BN, which was 2.2 eV too low. Three more were stopped unfinished.", "properties": {"electron barrier": {"bar": "missed, with an error in a change of substrate of 0.63 eV, against a bar of 0.40 and 1.31 for predicting no change", "least_change_taken_as_resolved": "0.65 eV"}, "hole barrier": {"bar": "missed, with an error in a change of substrate of 0.80 eV, against a bar of 0.40 and 1.71 for predicting no change", "least_change_taken_as_resolved": "0.8 eV"}}, "failed": {"a barrier's change between two metals on one substrate": "an error of 0.44 eV, against a bar of 0.40 and 0.38 for predicting no change", "work of separation": "an error in a change of 1.04 J/m², against a bar of 0.45 and 0.54 for predicting no change"}}, "known_limit": "Against measurements of liquid metals on crystals with a gap, this method's works of separation did worse than predicting no change. They are those of ideal, clean faces, and can be many times the measured ones, above all on diamond, SiC and nitrides.", "warnings": ["Only those faces of Y₂MoO₆ that have small cells were tried, so it may have one of lower energy.", "Nothing tests how far the two crystals would react in time, or whether this interface could be grown. Other faces, endings or oxygen contents can give very different values."], "caution": "Some of these results are doubtful; see the notes after them.", "substrate": {"formula": "Y2MoO6", "space_group": "C2/c", "lattice_lengths_A": [16.307, 10.98, 5.335], "face": "(010)", "cells_in_the_ending": 1, "outer_planes_before_relaxing": "O, O₃ at 0.5 Å, O₂ at 0.8 Å, Y₃ at 1.4 Å (the cut goes through a plane of O₄, and leaves it partly filled, with O)", "on_the_relaxed_bare_face": "each element's outermost atom lies at a depth of 0.0 Å for O, 0.9 Å for Y and 1.2 Å for Mo", "hse06_gap_eV": 3.33, "r2scan_rvv10_gap_without_spin_orbit_coupling_eV": 2.3, "spin_orbit_coupling_included": true, "bare_ionisation_energy_eV": 7.79, "bare_electron_affinity_eV": 4.46}, "film": {"formula": "Nb4AlC3", "space_group": "P6_3/mmc", "lattice_lengths_A": [3.135, 3.135, 24.262], "face": "(0001)", "cells_in_the_ending": 1, "outer_planes_before_relaxing": "Nb, C at 1.2 Å, Nb at 2.5 Å", "on_the_relaxed_bare_face": "each element's outermost atom lies at a depth of 0.0 Å for Nb, 1.1 Å for C and 9.9 Å for Al", "note": "The lattice lengths are the unstrained crystal's, and the bare levels the strained film's.", "bare_work_function_eV": 4.59}, "fit": "10 cells of Nb₄AlC₃(0001) on 1 of Y₂MoO₆(010), with [1-100] along [001], in 82.6 Å² and 224 atoms; the film is strained by −0.7% and −2.3% in the plane and +1.3% along its normal", "values": {"electron_barrier_eV": 0.37, "hole_barrier_eV": 2.96, "work_of_separation_J_per_m2": 2.66, "shortest_distance_across_A": 2.11, "interface_dipole_eV": -0.24}, "standard_errors": {"electron_barrier_eV": 0.2, "hole_barrier_eV": 0.2, "interface_dipole_eV": 0.2}, "definitions": {"electron_barrier_eV": "The substrate's conduction edge less the Fermi level.", "hole_barrier_eV": "The Fermi level less the substrate's valence edge.", "work_of_separation_J_per_m2": "The energy to part the interface into two relaxed slabs, with the film still strained.", "shortest_distance_across_A": "The shortest distance between an atom of the substrate and one of the film.", "interface_dipole_eV": "How far joining raises the film's levels against the substrate's, from where a common vacuum level puts them.", "standard_errors": "Rough allowances for tied endings, a field in a slab, charge in r²SCAN's bands or a semimetal's gap on the k-mesh. They aren't statistical, and leave out the method's own error."}, "search": ["the learned potential PET-MAD, with D3's dispersion, relaxed 48 placings of 4 pairs of endings, and has a work of separation of 3.16 J/m² for this one", "Y₂MoO₆ ends, before relaxing and in one cell of its face, in O, O₃ at 0.5 Å, O₂ at 0.8 Å, Y₃ at 1.4 Å (the cut goes through a plane of O₄, and leaves it partly filled, with O)", "Nb₄AlC₃ ends, before relaxing and in one cell of its face, in Nb, C at 1.2 Å, Nb at 2.5 Å"], "other_endings": ["in the same DFT with Y₂MoO₆ ending in O₄, O₂ at 0.4 Å, Y₃ at 1.0 Å, YMo₂ at 1.3 Å, which ranks 0.10 J/m² behind: electron barrier 0.39 eV, hole barrier 2.94 eV, dipole −0.30 eV and work of separation 2.46 J/m², with a bare ionisation energy of 7.83 eV for Y₂MoO₆ and Nb–O nearest across (its joined cell's furthest atom, of O, moved 1.49 Å; less sure, for charge in r²SCAN's own bands and a rearranged joined cell)", "in the same DFT with Nb₄AlC₃ ending in Al, Nb at 2.3 Å, which ranks 0.21 J/m² behind: electron barrier 0.39 eV, hole barrier 2.94 eV, dipole −0.50 eV and work of separation 2.52 J/m², with a bare work function of 4.35 eV for Nb₄AlC₃ and Al–O nearest across (its joined cell's furthest atom, of O, moved 2.03 Å; less sure, for a rearranged joined cell)"], "bonding": "shortest distance across 2.11 Å (Nb–O, the film's atom first); contacts within 1.17 times their covalent radii and 0.7 Å of both atoms' shortest: Nb–O 21.8 per nm² at 2.11–2.50 Å, Nb–Mo 1.2 per nm² at 2.77 Å", "structure": {"cell_A": [[5.335, 0.0, 0.0], [0.23, 15.488, 0.0], [0.0, 0.0, 46.08]], "symbols": "O O O O O O Y Y Y Y Mo Mo O O O O O O O O O O O O Mo Mo Y Y Y Y O O O O O O O O O O O O Y Y Y Y Mo Mo O O O O O O O O O O O O Mo Mo Y Y Y Y O O O O O O O O O O O O Y Y Y Y Mo Mo O O O O O O O O O O O O Mo Mo Y Y Y Y O O O O O O O O O O O O Y Y Y Y Mo Mo O O O O O O O O O O O O Mo Mo Y Y Y Y O O O O O O Al Nb C Nb C Nb C Nb Al Nb C Nb C Nb C Nb Al Nb C Nb C Nb C Nb Al Nb C Nb C Nb C Nb Al Nb C Nb C Nb C Nb Al Nb C Nb C Nb C Nb Al Nb C Nb C Nb C Nb Al Nb C Nb C Nb C Nb Al Nb C Nb C Nb C Nb Al Nb C Nb C Nb C Nb", "substrate_atoms": 144, "positions_from_the_learned_potential_A": [[4.6, 1.83, 6.52], [0.61, 14.28, 6.65], [5.03, 9.29, 6.7], [2.71, 6.64, 6.64], [3.16, 11.38, 6.89], [4.79, 4.74, 6.78], [4.35, 0.04, 7.58], [1.6, 12.9, 7.76], [0.66, 2.93, 7.49], [1.2, 7.89, 7.94], [4.15, 10.28, 7.86], [3.6, 5.62, 7.76], [5.28, 11.56, 8.57], [2.53, 4.26, 8.33], [2.76, 9.37, 8.65], [4.95, 6.5, 8.7], [2.96, 14.34, 8.79], [0.27, 1.27, 8.98], [5.34, 9.12, 9.3], [2.46, 6.68, 9.29], [5.51, 13.97, 9.46], [2.97, 1.61, 9.41], [2.75, 11.96, 9.65], [5.31, 3.73, 9.5], [4.07, 13.09, 10.21], [4.27, 2.42, 10.3], [1.43, 0.01, 10.34], [1.26, 10.39, 10.6], [1.59, 5.12, 10.58], [4.08, 7.75, 10.62], [4.85, 11.88, 11.27], [3.38, 3.64, 11.27], [3.41, 14.24, 11.41], [4.9, 1.25, 11.5], [2.72, 9.18, 11.63], [0.15, 6.32, 11.62], [2.83, 6.32, 12.04], [5.4, 9.16, 12.04], [2.19, 1.24, 12.18], [0.7, 14.25, 12.18], [0.74, 3.65, 12.4], [2.16, 11.84, 12.4], [1.45, 7.74, 13.02], [4.28, 5.13, 13.11], [3.95, 10.36, 13.11], [4.0, 0.0, 13.32], [1.55, 2.39, 13.39], [1.34, 13.1, 13.39], [2.78, 3.55, 14.09], [5.45, 11.94, 14.09], [0.15, 1.64, 14.26], [2.74, 13.85, 14.26], [5.38, 6.61, 14.43], [2.85, 8.87, 14.43], [2.73, 1.13, 14.74], [5.5, 14.36, 14.74], [2.63, 6.11, 14.91], [0.27, 9.38, 14.91], [5.34, 4.19, 15.08], [2.89, 11.29, 15.08], [1.23, 5.36, 15.78], [1.67, 10.13, 15.78], [4.12, 7.74, 15.85], [3.83, 2.61, 16.06], [4.4, 12.88, 16.06], [1.33, 0.0, 16.15], [2.04, 4.1, 16.77], [0.85, 11.39, 16.77], [0.59, 6.51, 16.99], [2.31, 8.98, 16.99], [5.29, 1.42, 17.13], [2.95, 14.07, 17.13], [0.28, 14.07, 17.53], [2.62, 1.42, 17.53], [4.98, 8.98, 17.67], [3.26, 6.51, 17.67], [3.52, 11.39, 17.89], [4.71, 4.1, 17.89], [4.0, 0.0, 18.51], [1.73, 12.88, 18.6], [1.17, 2.61, 18.6], [1.45, 7.74, 18.81], [4.33, 10.13, 18.88], [3.9, 5.36, 18.88], [0.23, 11.29, 19.58], [2.67, 4.19, 19.58], [2.94, 9.38, 19.75], [5.3, 6.11, 19.75], [2.83, 14.36, 19.92], [0.07, 1.13, 19.92], [0.18, 8.87, 20.23], [2.72, 6.61, 20.23], [5.41, 13.85, 20.4], [2.82, 1.64, 20.4], [2.78, 11.94, 20.57], [0.11, 3.55, 20.57], [4.01, 13.1, 21.27], [4.22, 2.39, 21.27], [1.33, 0.0, 21.34], [1.28, 10.36, 21.55], [1.61, 5.13, 21.55], [4.12, 7.74, 21.64], [4.83, 11.84, 22.26], [3.4, 3.65, 22.26], [3.37, 14.25, 22.48], [4.86, 1.24, 22.48], [2.71, 9.12, 22.67], [0.19, 6.35, 22.69], [2.86, 6.31, 23.08], [5.38, 9.17, 23.11], [2.17, 1.3, 23.17], [0.72, 14.22, 23.17], [0.72, 3.69, 23.44], [2.15, 11.81, 23.36], [1.46, 7.72, 24.01], [4.34, 5.19, 24.17], [3.87, 10.33, 24.09], [4.03, 0.01, 24.15], [1.63, 2.48, 24.39], [1.29, 13.01, 24.37], [2.88, 3.62, 25.07], [5.2, 12.01, 24.91], [0.29, 1.59, 25.36], [2.66, 14.06, 25.15], [0.12, 6.7, 25.61], [2.52, 9.07, 25.62], [2.9, 1.19, 25.63], [5.41, 14.38, 25.71], [2.69, 6.21, 25.99], [5.11, 9.65, 26.14], [0.22, 4.13, 26.22], [2.31, 11.69, 26.05], [1.27, 5.57, 26.96], [1.35, 10.28, 26.82], [3.98, 7.82, 26.78], [4.06, 2.64, 26.78], [4.07, 12.97, 26.63], [1.66, 15.47, 26.71], [2.46, 4.17, 28.11], [5.31, 11.93, 28.12], [4.96, 5.85, 28.16], [1.85, 8.95, 28.2], [2.55, 13.74, 28.14], [2.35, 1.29, 28.29], [2.47, 7.44, 39.56], [3.39, 8.98, 37.33], [1.61, 8.98, 36.13], [2.47, 7.43, 34.82], [3.39, 8.96, 33.47], [1.58, 8.96, 32.11], [2.46, 7.35, 30.74], [3.35, 8.93, 29.7], [2.42, 4.34, 39.56], [3.34, 5.89, 37.33], [1.56, 5.88, 36.13], [2.43, 4.33, 34.82], [3.34, 5.87, 33.47], [1.56, 5.9, 32.14], [2.37, 4.33, 30.85], [3.28, 5.75, 29.5], [5.11, 5.89, 39.56], [0.7, 7.44, 37.33], [4.25, 7.43, 36.13], [5.12, 5.88, 34.82], [0.68, 7.43, 33.48], [4.26, 7.42, 32.11], [5.1, 5.83, 30.8], [0.66, 7.3, 29.47], [2.37, 1.25, 39.56], [3.3, 2.79, 37.33], [1.52, 2.78, 36.13], [2.38, 1.23, 34.82], [3.28, 2.77, 33.47], [1.47, 2.78, 32.15], [2.36, 1.19, 30.91], [3.19, 2.73, 29.67], [5.06, 2.8, 39.56], [0.65, 4.34, 37.33], [4.21, 4.33, 36.13], [5.07, 2.78, 34.82], [0.64, 4.33, 33.48], [4.21, 4.32, 32.13], [5.03, 2.77, 30.79], [0.63, 4.32, 29.48], [2.56, 13.64, 39.56], [3.48, 15.18, 37.33], [1.7, 15.17, 36.13], [2.56, 13.62, 34.82], [3.46, 15.16, 33.48], [1.66, 15.14, 32.15], [2.57, 13.62, 30.83], [3.45, 15.19, 29.57], [5.25, 15.19, 39.56], [0.61, 1.24, 37.33], [4.16, 1.24, 36.13], [5.25, 15.17, 34.82], [0.6, 1.22, 33.49], [4.17, 1.2, 32.16], [5.26, 15.14, 30.75], [0.6, 1.25, 29.63], [2.51, 10.54, 39.56], [3.43, 12.08, 37.33], [1.65, 12.08, 36.13], [2.52, 10.52, 34.82], [3.44, 12.06, 33.46], [1.66, 12.05, 32.13], [2.52, 10.56, 30.76], [3.49, 12.13, 29.6], [5.2, 12.09, 39.56], [0.79, 13.63, 37.33], [4.34, 13.63, 36.13], [5.21, 12.07, 34.82], [0.78, 13.6, 33.48], [4.36, 13.64, 32.14], [5.23, 12.06, 30.82], [0.83, 13.57, 29.53], [5.16, 8.99, 39.56], [0.74, 10.53, 37.33], [4.3, 10.53, 36.13], [5.16, 8.97, 34.82], [0.74, 10.51, 33.47], [4.3, 10.48, 32.12], [5.21, 8.94, 30.74], [0.79, 10.49, 29.44]], "relaxed_positions_A": [[4.6, 1.83, 6.52], [0.61, 14.28, 6.65], [5.03, 9.29, 6.7], [2.71, 6.64, 6.64], [3.16, 11.38, 6.89], [4.79, 4.74, 6.78], [4.35, 0.04, 7.58], [1.6, 12.9, 7.76], [0.66, 2.93, 7.49], [1.2, 7.89, 7.94], [4.15, 10.28, 7.86], [3.6, 5.62, 7.76], [5.28, 11.56, 8.57], [2.53, 4.26, 8.33], [2.76, 9.37, 8.65], [4.95, 6.5, 8.7], [2.96, 14.34, 8.79], [0.27, 1.27, 8.98], [5.34, 9.12, 9.3], [2.46, 6.68, 9.29], [5.51, 13.97, 9.46], [2.97, 1.61, 9.41], [2.75, 11.96, 9.65], [5.31, 3.73, 9.5], [4.07, 13.09, 10.21], [4.27, 2.42, 10.3], [1.43, 0.01, 10.34], [1.26, 10.39, 10.6], [1.59, 5.12, 10.58], [4.08, 7.75, 10.62], [4.85, 11.88, 11.27], [3.38, 3.64, 11.27], [3.41, 14.24, 11.41], [4.9, 1.25, 11.5], [2.72, 9.18, 11.63], [0.15, 6.32, 11.62], [2.83, 6.32, 12.04], [5.4, 9.16, 12.04], [2.19, 1.24, 12.18], [0.7, 14.25, 12.18], [0.74, 3.65, 12.4], [2.16, 11.84, 12.4], [1.45, 7.74, 13.02], [4.28, 5.13, 13.11], [3.95, 10.36, 13.11], [4.0, 0.0, 13.32], [1.55, 2.39, 13.39], [1.34, 13.1, 13.39], [2.78, 3.55, 14.09], [5.45, 11.94, 14.09], [0.15, 1.64, 14.26], [2.74, 13.85, 14.26], [5.38, 6.61, 14.43], [2.85, 8.87, 14.43], [2.73, 1.13, 14.74], [5.5, 14.36, 14.74], [2.63, 6.11, 14.91], [0.27, 9.38, 14.91], [5.34, 4.19, 15.08], [2.89, 11.29, 15.08], [1.23, 5.36, 15.78], [1.67, 10.13, 15.78], [4.12, 7.74, 15.85], [3.83, 2.61, 16.06], [4.4, 12.88, 16.06], [1.33, 0.0, 16.15], [2.04, 4.1, 16.77], [0.85, 11.39, 16.77], [0.59, 6.51, 16.99], [2.31, 8.98, 16.99], [5.29, 1.42, 17.13], [2.95, 14.07, 17.13], [0.28, 14.07, 17.53], [2.62, 1.42, 17.53], [4.98, 8.98, 17.67], [3.26, 6.51, 17.67], [3.52, 11.39, 17.89], [4.71, 4.1, 17.89], [4.0, 0.0, 18.51], [1.73, 12.88, 18.6], [1.17, 2.61, 18.6], [1.45, 7.74, 18.81], [4.33, 10.13, 18.88], [3.9, 5.36, 18.88], [0.23, 11.29, 19.58], [2.67, 4.19, 19.58], [2.94, 9.38, 19.75], [5.3, 6.11, 19.75], [2.83, 14.36, 19.92], [0.07, 1.13, 19.92], [0.18, 8.87, 20.23], [2.72, 6.61, 20.23], [5.41, 13.85, 20.4], [2.82, 1.64, 20.4], [2.78, 11.94, 20.57], [0.11, 3.55, 20.57], [4.01, 13.1, 21.27], [4.22, 2.39, 21.27], [1.33, 0.0, 21.34], [1.28, 10.36, 21.55], [1.61, 5.13, 21.55], [4.12, 7.74, 21.64], [4.83, 11.84, 22.26], [3.4, 3.65, 22.26], [3.37, 14.25, 22.48], [4.86, 1.24, 22.48], [2.7, 9.11, 22.64], [0.2, 6.37, 22.66], [2.87, 6.32, 23.05], [5.36, 9.17, 23.09], [2.17, 1.27, 23.18], [0.74, 14.25, 23.21], [0.7, 3.71, 23.39], [2.12, 11.77, 23.33], [1.47, 7.73, 24.0], [4.36, 5.2, 24.17], [3.86, 10.35, 24.08], [4.04, -0.0, 24.18], [1.59, 2.48, 24.37], [1.32, 13.0, 24.4], [2.87, 3.64, 25.01], [5.17, 12.01, 24.89], [0.26, 1.57, 25.35], [2.69, 14.08, 25.2], [0.15, 6.71, 25.55], [2.55, 9.06, 25.6], [2.88, 1.21, 25.64], [5.41, 14.38, 25.79], [2.77, 6.21, 25.96], [5.12, 9.68, 26.12], [0.19, 4.15, 26.16], [2.27, 11.7, 26.02], [1.31, 5.55, 26.86], [1.39, 10.24, 26.8], [4.03, 7.8, 26.8], [3.98, 2.71, 26.72], [4.07, 12.91, 26.63], [1.67, 15.48, 26.71], [2.52, 4.2, 28.15], [5.36, 12.05, 28.21], [5.1, 5.81, 28.23], [1.99, 8.98, 28.2], [2.66, 13.79, 28.2], [2.44, 1.3, 28.31], [2.55, 7.44, 39.58], [3.47, 8.98, 37.35], [1.69, 8.98, 36.15], [2.55, 7.43, 34.84], [3.46, 8.97, 33.5], [1.66, 8.98, 32.12], [2.54, 7.36, 30.77], [3.43, 8.94, 29.74], [2.5, 4.34, 39.58], [3.42, 5.89, 37.35], [1.64, 5.88, 36.15], [2.51, 4.33, 34.84], [3.42, 5.88, 33.51], [1.66, 5.91, 32.16], [2.46, 4.31, 30.89], [3.39, 5.72, 29.56], [5.19, 5.89, 39.58], [0.78, 7.44, 37.35], [4.33, 7.43, 36.15], [5.2, 5.88, 34.84], [0.77, 7.43, 33.49], [4.32, 7.43, 32.15], [5.19, 5.85, 30.86], [0.75, 7.3, 29.56], [2.46, 1.25, 39.58], [3.38, 2.79, 37.35], [1.6, 2.78, 36.15], [2.46, 1.23, 34.84], [3.37, 2.78, 33.51], [1.57, 2.78, 32.2], [2.45, 1.2, 30.94], [3.29, 2.72, 29.7], [5.15, 2.8, 39.58], [0.73, 4.34, 37.35], [4.29, 4.33, 36.15], [5.15, 2.78, 34.84], [0.72, 4.34, 33.5], [4.29, 4.34, 32.16], [5.12, 2.78, 30.85], [0.72, 4.3, 29.61], [2.64, 13.64, 39.58], [3.56, 15.18, 37.35], [1.78, 15.17, 36.15], [2.65, 13.62, 34.84], [3.56, 15.16, 33.51], [1.77, 15.16, 32.18], [2.65, 13.63, 30.89], [3.54, 15.21, 29.63], [5.33, 15.19, 39.58], [0.69, 1.24, 37.35], [4.24, 1.24, 36.15], [5.34, 15.17, 34.84], [0.68, 1.22, 33.52], [4.23, 1.22, 32.19], [5.34, 15.15, 30.83], [0.69, 1.23, 29.7], [2.59, 10.54, 39.58], [3.52, 12.08, 37.35], [1.74, 12.08, 36.15], [2.6, 10.52, 34.84], [3.52, 12.07, 33.5], [1.74, 12.04, 32.16], [2.61, 10.57, 30.79], [3.59, 12.16, 29.67], [5.28, 12.09, 39.58], [0.87, 13.63, 37.35], [4.43, 13.63, 36.15], [5.29, 12.07, 34.84], [0.87, 13.61, 33.5], [4.44, 13.61, 32.16], [5.32, 12.07, 30.88], [0.92, 13.59, 29.62], [5.24, 8.99, 39.58], [0.82, 10.53, 37.35], [4.38, 10.53, 36.15], [5.24, 8.98, 34.84], [0.82, 10.52, 33.5], [4.39, 10.48, 32.13], [5.3, 8.96, 30.76], [0.88, 10.53, 29.51]], "largest_force_eV_per_A": 0.067}, "notes_on_the_results": {"warnings": ["Y₂MoO₆'s bare levels, and so the dipole, are those of its partly filled plane, and may be far from a real surface's. So may the line-up, where the crystals hardly bond.", "The Fermi level has reached r²SCAN's own conduction band, whose carriers hold it back, so the barriers are less sure. The edges are read just behind the relaxed atoms.", "The crystals have begun to react or mix, and the values include that. These atoms have lost at least half of their shortest bonds to their own crystal, and are bonded to the other: 1 O of Y₂MoO₆ (from Mo to Nb)."]}, "run_times": ["structure search with the learned potential PET-MAD and D3 (224 atoms): 1,038 s on 16 vCPUs (AMD EPYC).", "r²SCAN+rVV10 potentials and edges of a bulk crystal in our DFT code (36 atoms): 29 s on 16 vCPUs (Intel Xeon).", "HSE06 band edges of a bulk crystal in our DFT code (36 atoms): 14 s on 60 vCPUs (AMD EPYC).", "r²SCAN+rVV10 relaxation of a slab in our DFT code, 7 runs (80 to 224 atoms): 50 to 3,428 s each on 16 vCPUs (AMD EPYC).", "r²SCAN+rVV10 single point of a slab in our DFT code, 7 runs (80 to 224 atoms): 39 to 620 s each on 16 vCPUs (AMD EPYC, Intel Xeon)."]}